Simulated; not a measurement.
{"formula": "La5Ir3In2", "space_group": "I2_13", "property": "Bader charges", "method": {"name": "r²SCAN, with Bader's analysis of the density", "program": "our DFT code", "known_error": "In our tests on over 100 crystals, our DFT code's and VASP's mean charges of an element differed by 0.01 e in the median, and by about 0.3 e at most, in perchlorates, where our DFT code's match a calculation with all the electrons."}, "notes": ["Sites are numbered by element in the order of the structure's list, and are given only where an element's atoms differ by 0.05 e or more.", "A Bader charge is not an oxidation state: in a salt it's usually smaller, and in an alloy it also counts how the atoms share the space.", "Our own script averages the atoms' charges, and gives any maximum of the density on a bond between two like atoms of a non-metal or metalloid to those atoms.", "Electrons between the atoms, as in an electride, count as an atom's unless the density has a maximum there.", "The values leave out spin–orbit coupling."], "structure": {"cell": {"a": 10.209}, "sites": [["La", "8a", 0.1052, 0.1052, 0.1052], ["La", "12b", 0.4316, 0, 0.25], ["Ir", "12b", 0.8844, 0, 0.25], ["In", "8a", 0.3025, 0.3025, 0.3025]], "relaxed_in": "r²SCAN", "starting_structure": "a guess, made by putting other elements into another crystal's structure, and relaxing or resizing it with learned potentials"}, "values": {"mean_charges_e": {"La": 1.27, "Ir": -1.94, "In": -0.28}, "charges_of_unlike_sites_e": {"La1": 1.18, "La2": 1.34}, "mean_basin_volumes_Å3": {"La": 24.1, "Ir": 31.0, "In": 26.2}}, "ground_state": {"method": "r²SCAN", "program": "our DFT code", "energy_above_hull_meV_per_atom": 2, "magnetic_order": "none"}, "run_times": {"this_property": ["Our DFT code, r²SCAN single point with Bader charges (20 atoms, 6×6×6 k-mesh): 27 s on 16 vCPUs (AMD EPYC)."]}}